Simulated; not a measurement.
{"series": "Ni clusters on bare cubic TaN(100), distorted", "what_changes": "the number of atoms", "about": "These values are gathered from the members' own records, and the series may have further members that aren't given here. A pair of members is compared in the methods that have both. The methods disagree on it if two put it in opposite orders, each by more than any stated margin, and it's otherwise too close to tell if one is within that margin. Signs are counted likewise. A percentage is null where the mean size is within the margin. Agreement between methods doesn't show that they're right.", "quantities": [{"quantity": "binding of the last atom, against a lone adatom, in eV", "methods_and_checks": ["Slab DFT in our DFT code, on the lowest flat and heaped clusters that a search with learned potentials and DFT found. Each semilocal method relaxed those, and any hybrid's or VASP's values are single points. A positive binding is a gain. One that breaks or much stretches a bond of the slab counts as reacted, and is used only where no other was found, or where most clusters react. A cluster is heaped if an atom sits on top of others, or stands over 1.2 Å above one and clearly further from the slab, so an upright one counts. Any other is called flat, and can be tilted, puckered or even three-dimensional. Either may be a saddle. This method missed our own marks against measurements. In r²SCAN+rVV10, dimers' binding on metals had a median error of 47% (0.09 eV; always guessing the measured median gives 34%), too strong in 6 of 14, with the right sign in 10 of 11 changes over 0.1 eV. Lone atoms' binding, nearly all on metals, had a median error of 26% (0.53 eV; always guessing the measured median gives 15%), too strong in 21 of 26, with the right sign in 48 of 62 changes over 0.1 eV. Whether the flat cluster of six is the lower gave the observed wetting in 50 of 59 pairs, and wrongly said 'wets' in 9 and 'does not wet' in 0, while guessing that metals alone are wetted gets 50. No nitride, silica or passivated face was among these. The search can miss a form's lowest cluster, and the slab, its mesh or a sheet's cell can be too small. A search of twice the effort from another seed, on 25 random pairs whose surface mostly stays intact, ended over 0.1 eV lower for 8 of 129 structures and as much higher for 1 (by at most 1.2 eV, or 11% of that one's binding against free atoms). It found 6 forms that the first hadn't, and missed 3. With a denser mesh (and a metal one layer thicker) or a wider sheet, the binding per atom of 12 clusters of four against free atoms moved by at most 0.09 eV (2%). Heaped less flat moved by at most 0.11 eV (10% of its mean size), but for one case whose new search missed the lowest heap, by 2.0 eV."], "members": [{"member": "2 atoms", "note": "In r²SCAN+rVV10 its lone adatom is another, from a wider search. Its own record lists doubts.", "PBEsol": 0.84, "r²SCAN+rVV10": 0.76, "RPBE": 0.63}, {"member": "3 atoms", "note": "In r²SCAN+rVV10 its lone adatom is another, from a wider search. Its own record lists doubts.", "PBEsol": 0.66, "r²SCAN+rVV10": 0.57, "RPBE": 0.68}, {"member": "4 atoms", "note": "Its flat form's atoms differ in height by 1.0 Å, so that form isn't a level layer. In r²SCAN+rVV10 its lone adatom is another, from a wider search. Its own record lists doubts.", "PBEsol": 0.73, "r²SCAN+rVV10": 0.64, "RPBE": 0.79}, {"member": "5 atoms", "note": "Its flat form's atoms differ in height by 1.1 Å, so that form isn't a level layer. In r²SCAN+rVV10 its lone adatom is another, from a wider search. Its own record lists doubts.", "PBEsol": 0.9, "r²SCAN+rVV10": 0.83, "RPBE": 0.89}, {"member": "6 atoms", "note": "Its flat form's atoms differ in height by 1.2 Å, so that form isn't a level layer. A reacted structure lies 0.5 eV lower in PBEsol. In r²SCAN+rVV10 its lone adatom is another, from a wider search. Its own record lists doubts.", "PBEsol": 0.87, "r²SCAN+rVV10": 0.97, "RPBE": 1.1}], "agreement": {"margin": 0.05, "r²SCAN+rVV10 against PBEsol": {"on_each_member's_sign": {"agree": 5, "disagree": 0}, "on_each_pair's_order": {"agree": 8, "disagree": 0, "too_close_to_tell": 2}, "mean_difference": -0.046, "mean_absolute_difference_as_percent_of_the_mean_size": 10.8, "mean_absolute_difference_in_changes_between_members_as_percent_of_their_mean_size": 64.5}, "RPBE against PBEsol": {"on_each_member's_sign": {"agree": 5, "disagree": 0}, "on_each_pair's_order": {"agree": 6, "disagree": 1, "too_close_to_tell": 3}, "mean_difference": 0.018, "mean_absolute_difference_as_percent_of_the_mean_size": 13.3, "mean_absolute_difference_in_changes_between_members_as_percent_of_their_mean_size": 153.2}}}, {"quantity": "energy per atom over the bulk metal, in eV", "methods_and_checks": ["Slab DFT in our DFT code, on the lowest flat and heaped clusters that a search with learned potentials and DFT found. Each semilocal method relaxed those, and any hybrid's or VASP's values are single points. A positive binding is a gain. One that breaks or much stretches a bond of the slab counts as reacted, and is used only where no other was found, or where most clusters react. A cluster is heaped if an atom sits on top of others, or stands over 1.2 Å above one and clearly further from the slab, so an upright one counts. Any other is called flat, and can be tilted, puckered or even three-dimensional. Either may be a saddle. This method missed our own marks against measurements. In r²SCAN+rVV10, dimers' binding on metals had a median error of 47% (0.09 eV; always guessing the measured median gives 34%), too strong in 6 of 14, with the right sign in 10 of 11 changes over 0.1 eV. Lone atoms' binding, nearly all on metals, had a median error of 26% (0.53 eV; always guessing the measured median gives 15%), too strong in 21 of 26, with the right sign in 48 of 62 changes over 0.1 eV. Whether the flat cluster of six is the lower gave the observed wetting in 50 of 59 pairs, and wrongly said 'wets' in 9 and 'does not wet' in 0, while guessing that metals alone are wetted gets 50. No nitride, silica or passivated face was among these. The search can miss a form's lowest cluster, and the slab, its mesh or a sheet's cell can be too small. A search of twice the effort from another seed, on 25 random pairs whose surface mostly stays intact, ended over 0.1 eV lower for 8 of 129 structures and as much higher for 1 (by at most 1.2 eV, or 11% of that one's binding against free atoms). It found 6 forms that the first hadn't, and missed 3. With a denser mesh (and a metal one layer thicker) or a wider sheet, the binding per atom of 12 clusters of four against free atoms moved by at most 0.09 eV (2%). Heaped less flat moved by at most 0.11 eV (10% of its mean size), but for one case whose new search missed the lowest heap, by 2.0 eV."], "members": [{"member": "2 atoms", "note": "In r²SCAN+rVV10 its lone adatom is another, from a wider search. Its own record lists doubts.", "PBEsol": 1.08, "r²SCAN+rVV10": 1.17, "RPBE": 1.09}, {"member": "3 atoms", "note": "In r²SCAN+rVV10 its lone adatom is another, from a wider search. Its own record lists doubts.", "PBEsol": 1.0, "r²SCAN+rVV10": 1.11, "RPBE": 0.97}, {"member": "4 atoms", "note": "Its flat form's atoms differ in height by 1.0 Å, so that form isn't a level layer. In r²SCAN+rVV10 its lone adatom is another, from a wider search. Its own record lists doubts.", "PBEsol": 0.94, "r²SCAN+rVV10": 1.06, "RPBE": 0.88}, {"member": "5 atoms", "note": "Its flat form's atoms differ in height by 1.1 Å, so that form isn't a level layer. In r²SCAN+rVV10 its lone adatom is another, from a wider search. Its own record lists doubts.", "PBEsol": 0.87, "r²SCAN+rVV10": 0.99, "RPBE": 0.81}, {"member": "6 atoms", "note": "Its flat form's atoms differ in height by 1.2 Å, so that form isn't a level layer. A reacted structure lies 0.5 eV lower in PBEsol. In r²SCAN+rVV10 its lone adatom is another, from a wider search. Its own record lists doubts.", "PBEsol": 0.83, "r²SCAN+rVV10": 0.93, "RPBE": 0.72}], "agreement": {"margin": 0.04, "r²SCAN+rVV10 against PBEsol": {"on_each_member's_sign": {"agree": 5, "disagree": 0}, "on_each_pair's_order": {"agree": 9, "disagree": 0, "too_close_to_tell": 1}, "mean_difference": 0.108, "mean_absolute_difference_as_percent_of_the_mean_size": 11.4, "mean_absolute_difference_in_changes_between_members_as_percent_of_their_mean_size": 12.7}, "RPBE against PBEsol": {"on_each_member's_sign": {"agree": 5, "disagree": 0}, "on_each_pair's_order": {"agree": 9, "disagree": 0, "too_close_to_tell": 1}, "mean_difference": -0.05, "mean_absolute_difference_as_percent_of_the_mean_size": 5.7, "mean_absolute_difference_in_changes_between_members_as_percent_of_their_mean_size": 42.9}}}, {"quantity": "heaped less flat, for the whole cluster (positive if flat is lower), in eV", "methods_and_checks": ["Slab DFT in our DFT code, on the lowest flat and heaped clusters that a search with learned potentials and DFT found. Each semilocal method relaxed those, and any hybrid's or VASP's values are single points. A positive binding is a gain. One that breaks or much stretches a bond of the slab counts as reacted, and is used only where no other was found, or where most clusters react. A cluster is heaped if an atom sits on top of others, or stands over 1.2 Å above one and clearly further from the slab, so an upright one counts. Any other is called flat, and can be tilted, puckered or even three-dimensional. Either may be a saddle. This method missed our own marks against measurements. In r²SCAN+rVV10, dimers' binding on metals had a median error of 47% (0.09 eV; always guessing the measured median gives 34%), too strong in 6 of 14, with the right sign in 10 of 11 changes over 0.1 eV. Lone atoms' binding, nearly all on metals, had a median error of 26% (0.53 eV; always guessing the measured median gives 15%), too strong in 21 of 26, with the right sign in 48 of 62 changes over 0.1 eV. Whether the flat cluster of six is the lower gave the observed wetting in 50 of 59 pairs, and wrongly said 'wets' in 9 and 'does not wet' in 0, while guessing that metals alone are wetted gets 50. No nitride, silica or passivated face was among these. The search can miss a form's lowest cluster, and the slab, its mesh or a sheet's cell can be too small. A search of twice the effort from another seed, on 25 random pairs whose surface mostly stays intact, ended over 0.1 eV lower for 8 of 129 structures and as much higher for 1 (by at most 1.2 eV, or 11% of that one's binding against free atoms). It found 6 forms that the first hadn't, and missed 3. With a denser mesh (and a metal one layer thicker) or a wider sheet, the binding per atom of 12 clusters of four against free atoms moved by at most 0.09 eV (2%). Heaped less flat moved by at most 0.11 eV (10% of its mean size), but for one case whose new search missed the lowest heap, by 2.0 eV."], "members": [{"member": "5 atoms", "note": "Its flat form's atoms differ in height by 1.1 Å, so that form isn't a level layer. In r²SCAN+rVV10 its lone adatom is another, from a wider search. Its own record lists doubts.", "PBEsol": -0.04, "r²SCAN+rVV10": -0.06, "RPBE": -0.06}, {"member": "6 atoms", "note": "Its flat form's atoms differ in height by 1.2 Å, so that form isn't a level layer. A reacted structure lies 0.5 eV lower in PBEsol. In r²SCAN+rVV10 its lone adatom is another, from a wider search. Its own record lists doubts.", "PBEsol": 0.2, "r²SCAN+rVV10": 0.36, "RPBE": 0.5}], "agreement": {"margin": 0.05, "r²SCAN+rVV10 against PBEsol": {"on_each_member's_sign": {"agree": 1, "disagree": 0, "too_close_to_tell": 1}, "on_each_pair's_order": {"agree": 1, "disagree": 0}, "mean_difference": 0.07, "mean_absolute_difference_as_percent_of_the_mean_size": 75.0, "mean_absolute_difference_in_changes_between_members_as_percent_of_their_mean_size": 75.0}, "RPBE against PBEsol": {"on_each_member's_sign": {"agree": 1, "disagree": 0, "too_close_to_tell": 1}, "on_each_pair's_order": {"agree": 1, "disagree": 0}, "mean_difference": 0.14, "mean_absolute_difference_as_percent_of_the_mean_size": 133.3, "mean_absolute_difference_in_changes_between_members_as_percent_of_their_mean_size": 133.3}}}]}